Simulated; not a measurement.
{"material": "Fm-3m KF(100) on R-3m KErS₂(10-14)", "family": "junctions of semiconductors and insulators", "design": {"substrate": "KErS2", "film": "KF", "fit": 1}, "method": "One abrupt interface between two stoichiometric slabs in vacuum, at 0 K, with the film strained to the substrate. Indices are on the axes of each space group's standard setting. Each crystal was relaxed beforehand in r²SCAN+rVV10 in VASP. The learned potential PET-MAD ranked its faces and endings, and with D3 chose the arrangement, and but for magnetic metals and some other magnets set the film's thinning and inner displacements and each slab's far face, which DFT holds as they are. r²SCAN+rVV10 in our DFT code (PAW, 480 eV, dipole correction) relaxed up to 6 Å on each side of the interface, and the same atoms of each slab alone, for up to three pairs of endings. The values are those of the pair with the highest work of separation less the cost of its two cuts, which is the potential's less what the bare slabs gain in DFT. Band edges are those of the unstrained bulk crystals in HSE06, plus any spin–orbit shift from r²SCAN in VASP, lined up by the atoms' potentials in each slab's middle, and followed to the interface along any field there.", "check_against_measurements": {"summary": "The valence offsets were compared with published measurements on 103 pairs, whatever face was measured, and the conduction offsets on 40, many of them derived from measured gaps. They were 0.91 and 0.93 eV off (root mean square). Half of the valence offsets were within 0.38 eV, but 19 missed by over 1 eV, and the worst by 3.9 eV. Sorted afterwards, those with a face that is said to be made neutral by a partly filled plane, or with a warning of a field, did no better than predicting no change, and those with a gap of over 6 eV were about 1.2 eV off. The work and the dipole are unchecked. About a fifth of the library was added after this comparison: most of its magnets, ordered alloys and semimetals, every crystal of over 24 atoms, and those with Pr, Nd or a noble gas.", "properties": {"valence offset": {"bar": "missed, with a mean error in a change of 0.92 eV, against a bar of 0.35 and 1.76 for predicting no change", "least_change_taken_as_resolved": "0.95 eV"}, "conduction offset": {"bar": "missed, with a mean error in a change of 0.70 eV, against a bar of 0.35 and 1.42 for predicting no change", "least_change_taken_as_resolved": "0.95 eV"}}}, "known_limit": "Where our DFT code holds a lanthanide's 4f shell in the core, it uses pslibrary's PAW files with an added f projector. That projector was set by agreement with VASP, so a repeat in VASP isn't wholly independent. Our DFT code often warns that a k-mesh, which is shifted off Γ, lacks the crystal's symmetry. For 107 bulk crystals with that warning, the HSE06 gaps were within 0.1 eV of VASP's. Its effect on the slabs is untested.", "warnings": ["The 4f electrons of Er are held in the core, as for a trivalent atom, by pslibrary's PAW files with an added f projector that was set by agreement with VASP.", "Nothing tests how far the two crystals would react in time, or whether this interface could be grown. Other faces, endings or oxygen contents can give very different values."], "caution": "Some of these results are doubtful; see the notes after them.", "substrate": {"formula": "KErS2", "space_group": "R-3m", "lattice_lengths_A": [3.98, 3.98, 21.797], "face": "(10-14)", "cells_in_the_ending": 1, "outer_planes_before_relaxing": "KErS, S at 0.4 Å, KErS at 3.0 Å", "on_the_relaxed_bare_face": "each element's outermost atom lies at a depth of 0.0 Å for K, 0.0 Å for S and 0.4 Å for Er", "hse06_gap_eV": 3.2, "r2scan_rvv10_gap_without_spin_orbit_coupling_eV": 2.67, "spin_orbit_coupling_included": true, "bare_ionisation_energy_eV": 5.35, "bare_electron_affinity_eV": 2.15}, "film": {"formula": "KF", "space_group": "Fm-3m", "lattice_lengths_A": [5.277, 5.277, 5.277], "face": "(100)", "cells_in_the_ending": 1, "outer_planes_before_relaxing": "KF, KF at 2.6 Å", "on_the_relaxed_bare_face": "each element's outermost atom lies at a depth of 0.0 Å for K and 0.0 Å for F", "note": "The lattice lengths are the unstrained crystal's, and the bare levels the strained film's.", "hse06_gap_eV": 8.4, "r2scan_rvv10_gap_without_spin_orbit_coupling_eV": 6.93, "spin_orbit_coupling_included": false, "bare_ionisation_energy_eV": 7.68, "bare_electron_affinity_eV": -0.72}, "fit": "5 cells of KF(100) on 2 of KErS₂(10-14), with [031] along [1-210], in 68.4 Å² and 126 atoms; the film is strained by +3.0% and −4.6% in the plane and +0.6% along its normal", "values": {"valence_offset_eV": -4.46, "conduction_offset_eV": 0.74, "work_of_separation_J_per_m2": 0.44, "shortest_distance_across_A": 2.22, "interface_dipole_eV": -2.12, "alignment": "straddling (type I), with the lower conduction edge in KErS₂ and the higher valence edge in KErS₂"}, "standard_errors": {}, "definitions": {"valence_offset_eV": "The film's valence edge less the substrate's.", "conduction_offset_eV": "The film's conduction edge less the substrate's.", "work_of_separation_J_per_m2": "The energy to part the interface into two relaxed slabs, with the film still strained.", "shortest_distance_across_A": "The shortest distance between an atom of the substrate and one of the film.", "interface_dipole_eV": "How far joining raises the film's levels against the substrate's, from where a common vacuum level puts them."}, "search": ["the learned potential PET-MAD, with D3's dispersion, relaxed 32 placings, and has a work of separation of 0.52 J/m² for this one", "KErS₂ ends, before relaxing and in one cell of its face, in KErS, S at 0.4 Å, KErS at 3.0 Å", "KF ends, before relaxing and in one cell of its face, in KF, KF at 2.6 Å", "the potential has no spin, and was given Y in place of Er"], "other_endings": [], "bonding": "shortest distance across 2.22 Å (F–Er, the film's atom first); contacts within 1.17 times their covalent radii and 0.7 Å of both atoms' shortest: F–Er 2.9 per nm² at 2.22–2.23 Å, K–S 5.8 per nm² at 3.12–3.46 Å, K–K 2.9 per nm² at 3.37–3.39 Å", "structure": {"cell_A": [[7.959, 0.0, 0.0], [0.0, 8.597, 0.0], [0.0, 0.0, 50.4]], "symbols": "S K Er S S K Er S S K Er S S K Er S S K Er S S K Er S S K Er S S K Er S S K Er S S K Er S S K Er S S K Er S S K Er S S K Er S K F K F K F K F K F K F K F K F K F K F K F K F K F K F K F K F K F K F K F K F K F K F K F K F K F K F K F K F K F K F K F K F K F K F K F", "substrate_atoms": 56, "positions_from_the_learned_potential_A": [[1.99, 8.5, 6.74], [0.01, 6.03, 6.74], [0.0, 1.64, 7.13], [1.99, 3.56, 7.1], [0.0, 1.76, 9.78], [1.99, 7.91, 9.85], [1.99, 3.68, 9.85], [7.96, 5.53, 10.03], [1.99, 3.67, 12.63], [0.0, 1.23, 12.82], [0.0, 5.53, 12.82], [1.99, 7.38, 13.0], [0.0, 5.51, 15.54], [1.99, 3.07, 15.73], [1.99, 7.37, 15.73], [0.0, 0.63, 15.92], [1.99, 7.36, 18.46], [0.0, 4.91, 18.64], [0.0, 0.61, 18.64], [1.99, 2.47, 18.83], [7.96, 0.6, 21.39], [1.99, 6.77, 21.58], [2.0, 2.49, 21.6], [7.96, 4.34, 21.75], [2.03, 2.46, 24.31], [0.04, 0.05, 24.41], [0.01, 4.35, 24.54], [1.95, 6.27, 24.65], [5.97, 8.5, 6.74], [3.99, 6.03, 6.74], [3.98, 1.64, 7.13], [5.97, 3.56, 7.1], [3.98, 1.76, 9.78], [5.97, 7.91, 9.85], [5.97, 3.68, 9.85], [3.98, 5.53, 10.03], [5.97, 3.67, 12.63], [3.98, 1.23, 12.82], [3.98, 5.53, 12.82], [5.97, 7.38, 13.0], [3.98, 5.51, 15.54], [5.97, 3.07, 15.73], [5.97, 7.37, 15.73], [3.98, 0.63, 15.92], [5.97, 7.36, 18.46], [3.98, 4.91, 18.64], [3.98, 0.61, 18.64], [5.97, 2.47, 18.83], [3.99, 0.59, 21.4], [5.98, 6.77, 21.64], [5.96, 2.49, 21.63], [3.98, 4.37, 21.75], [5.95, 2.5, 24.39], [4.0, 0.11, 24.52], [3.94, 4.47, 24.56], [5.98, 6.22, 24.8], [4.11, 7.34, 43.66], [3.31, 4.76, 43.64], [3.33, 4.77, 41.01], [4.12, 7.34, 41.02], [4.11, 7.34, 38.35], [3.32, 4.76, 38.35], [3.32, 4.76, 35.7], [4.11, 7.34, 35.7], [4.11, 7.34, 33.04], [3.32, 4.76, 33.04], [3.36, 4.74, 30.47], [4.07, 7.25, 30.3], [4.13, 7.21, 27.58], [3.62, 4.47, 26.79], [5.7, 3.9, 43.66], [4.91, 1.32, 43.64], [4.92, 1.33, 41.01], [5.71, 3.9, 41.02], [5.7, 3.9, 38.35], [4.91, 1.32, 38.35], [4.91, 1.32, 35.7], [5.7, 3.9, 35.7], [5.7, 3.9, 33.04], [4.91, 1.32, 33.04], [4.84, 1.27, 30.36], [5.71, 3.85, 30.32], [5.88, 3.84, 27.68], [4.83, 1.19, 27.75], [0.93, 5.62, 43.66], [0.13, 3.04, 43.64], [0.14, 3.05, 41.01], [0.93, 5.62, 41.02], [0.93, 5.62, 38.35], [0.13, 3.04, 38.35], [0.13, 3.04, 35.7], [0.93, 5.62, 35.7], [0.93, 5.62, 33.04], [0.13, 3.04, 33.04], [0.13, 3.07, 30.49], [0.99, 5.59, 30.3], [1.03, 5.92, 27.67], [0.23, 3.73, 26.68], [2.52, 2.18, 43.66], [1.72, 8.2, 43.64], [1.73, 8.21, 41.01], [2.52, 2.18, 41.02], [2.52, 2.18, 38.35], [1.72, 8.2, 38.35], [1.72, 8.2, 35.7], [2.52, 2.18, 35.7], [2.52, 2.18, 33.04], [1.72, 8.2, 33.04], [1.74, 8.26, 30.38], [2.49, 2.27, 30.23], [2.48, 2.2, 27.47], [1.69, 8.38, 27.78], [7.3, 0.46, 43.66], [6.5, 6.48, 43.64], [6.51, 6.49, 41.01], [7.3, 0.46, 41.02], [7.3, 0.46, 38.35], [6.5, 6.48, 38.35], [6.5, 6.48, 35.7], [7.3, 0.46, 35.7], [7.3, 0.46, 33.04], [6.5, 6.48, 33.04], [6.53, 6.5, 30.51], [7.3, 0.55, 30.3], [7.15, 0.28, 27.69], [6.52, 6.43, 28.07]], "relaxed_positions_A": [[1.99, 8.5, 6.74], [0.01, 6.03, 6.74], [0.0, 1.64, 7.13], [1.99, 3.56, 7.1], [0.0, 1.76, 9.78], [1.99, 7.91, 9.85], [1.99, 3.68, 9.85], [7.96, 5.53, 10.03], [1.99, 3.67, 12.63], [0.0, 1.23, 12.82], [0.0, 5.53, 12.82], [1.99, 7.38, 13.0], [0.0, 5.51, 15.54], [1.99, 3.07, 15.73], [1.99, 7.37, 15.73], [0.0, 0.63, 15.92], [1.99, 7.36, 18.46], [0.0, 4.91, 18.64], [0.0, 0.61, 18.64], [1.99, 2.47, 18.83], [7.96, 0.62, 21.37], [1.99, 6.75, 21.53], [2.0, 2.48, 21.55], [7.96, 4.3, 21.75], [2.03, 2.45, 24.27], [0.04, 0.02, 24.33], [0.02, 4.3, 24.48], [1.96, 6.22, 24.63], [5.97, 8.5, 6.74], [3.99, 6.03, 6.74], [3.98, 1.64, 7.13], [5.97, 3.56, 7.1], [3.98, 1.76, 9.78], [5.97, 7.91, 9.85], [5.97, 3.68, 9.85], [3.98, 5.53, 10.03], [5.97, 3.67, 12.63], [3.98, 1.23, 12.82], [3.98, 5.53, 12.82], [5.97, 7.38, 13.0], [3.98, 5.51, 15.54], [5.97, 3.07, 15.73], [5.97, 7.37, 15.73], [3.98, 0.63, 15.92], [5.97, 7.36, 18.46], [3.98, 4.91, 18.64], [3.98, 0.61, 18.64], [5.97, 2.47, 18.83], [3.99, 0.61, 21.37], [5.98, 6.75, 21.6], [5.96, 2.48, 21.58], [3.98, 4.33, 21.75], [5.94, 2.49, 24.37], [4.01, 0.08, 24.39], [3.94, 4.43, 24.49], [5.99, 6.16, 24.81], [4.11, 7.33, 43.6], [3.31, 4.75, 43.58], [3.32, 4.76, 40.94], [4.11, 7.33, 40.96], [4.11, 7.33, 38.29], [3.32, 4.75, 38.29], [3.32, 4.75, 35.64], [4.11, 7.33, 35.64], [4.11, 7.33, 32.98], [3.32, 4.75, 32.98], [3.37, 4.74, 30.35], [4.07, 7.25, 30.33], [4.12, 7.17, 27.43], [3.63, 4.41, 26.71], [5.7, 3.89, 43.6], [4.91, 1.31, 43.58], [4.92, 1.32, 40.94], [5.71, 3.89, 40.96], [5.7, 3.89, 38.29], [4.91, 1.31, 38.29], [4.91, 1.31, 35.64], [5.7, 3.89, 35.64], [5.7, 3.89, 32.98], [4.91, 1.31, 32.98], [4.84, 1.25, 30.28], [5.71, 3.84, 30.32], [5.88, 3.83, 27.57], [4.82, 1.16, 27.76], [0.93, 5.61, 43.6], [0.13, 3.03, 43.58], [0.14, 3.04, 40.94], [0.93, 5.61, 40.96], [0.93, 5.61, 38.29], [0.13, 3.03, 38.29], [0.13, 3.03, 35.64], [0.93, 5.61, 35.64], [0.93, 5.61, 32.98], [0.13, 3.03, 32.98], [0.13, 3.06, 30.37], [0.99, 5.58, 30.31], [0.99, 5.91, 27.58], [0.23, 3.72, 26.61], [2.52, 2.17, 43.6], [1.72, 8.19, 43.58], [1.73, 8.2, 40.94], [2.52, 2.17, 40.96], [2.52, 2.17, 38.29], [1.72, 8.19, 38.29], [1.72, 8.19, 35.64], [2.52, 2.17, 35.64], [2.52, 2.17, 32.98], [1.72, 8.19, 32.98], [1.73, 8.25, 30.3], [2.49, 2.27, 30.29], [2.48, 2.17, 27.35], [1.68, 8.36, 27.78], [7.29, 0.46, 43.6], [6.5, 6.47, 43.58], [6.51, 6.48, 40.94], [7.3, 0.45, 40.96], [7.29, 0.45, 38.29], [6.5, 6.47, 38.29], [6.5, 6.47, 35.64], [7.29, 0.45, 35.64], [7.29, 0.45, 32.98], [6.5, 6.47, 32.98], [6.52, 6.49, 30.45], [7.3, 0.54, 30.3], [7.12, 0.23, 27.57], [6.49, 6.41, 28.06]], "largest_force_eV_per_A": 0.06}, "notes_on_the_results": {"warnings": ["The joined cell has rearranged, moving an atom of F in KF by 1.3 Å, and another search could end elsewhere."]}, "run_times": ["structure search with the learned potential PET-MAD and D3 (126 atoms): 154 s on 16 vCPUs (AMD EPYC).", "r²SCAN+rVV10 potentials and edges of a bulk crystal in our DFT code, 2 runs (2 to 4 atoms): 4 to 5 s each on 16 vCPUs (AMD EPYC).", "HSE06 band edges of a bulk crystal in our DFT code (4 atoms): 20 s on 16 vCPUs (AMD EPYC).", "HSE06 band edges of a bulk crystal in our DFT code (2 atoms): 5 s on 16 vCPUs (AMD EPYC).", "r²SCAN+rVV10 relaxation of a slab in our DFT code, 3 runs (56 to 126 atoms): 18 to 294 s each on 16 vCPUs (Intel Xeon).", "r²SCAN+rVV10 single point of a slab in our DFT code, 3 runs (56 to 126 atoms): 57 to 276 s each on 16 vCPUs (Intel Xeon)."]}